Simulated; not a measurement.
{"series": "Adsorption of the compounds MCl4 on Co(0001), with a full layer of H in fcc hollows", "what_changes": "the central atom M", "about": "These values are gathered from the members' own records, and the series may have further members that aren't given here. A pair of members is compared in the methods that have both. The methods disagree on it if two put it in opposite orders, each by more than any stated margin, and it's otherwise too close to tell if one is within that margin. Signs are counted likewise. A percentage is null where the mean size is within the margin. Agreement between methods doesn't show that they're right.", "quantities": [{"quantity": "adsorption energy, in eV", "methods_and_checks": ["Plane-wave PAW DFT, with one adsorbate in a periodic slab's cell. A learned potential proposed the poses, r²SCAN+rVV10 relaxed the best, and the other functionals took its lowest structure, which they relaxed again on metals and left as it was elsewhere, so another form may be lower in them. Each value is for the lowest structure found in which the adsorbate stays whole, counted from the clean slab and the free adsorbate, and is negative for binding. A member that reacted in every start, or in effect in its lowest structure, is missing. Reactions weren't searched for and no barrier was calculated, so a member with no remark on a lower product may be only metastable too. Members can also differ in their cell, as each one's coverage shows, and unlike surfaces in their slab's thickness and in how fully they're ended."], "members": [{"member": "SiCl4", "note": "1.2 per nm²; no bond to the surface; its class is unchecked against measurements", "r²SCAN+rVV10": -0.42, "rev-vdW-DF2": -0.37, "vdW-DF2": -0.38}, {"member": "TiCl4", "note": "1.2 per nm²; no bond to the surface; its class is unchecked against measurements", "r²SCAN+rVV10": -0.47, "rev-vdW-DF2": -0.41, "vdW-DF2": -0.42}, {"member": "ZrCl4", "note": "1.2 per nm²; no bond to the surface; its class is unchecked against measurements", "r²SCAN+rVV10": -0.49, "rev-vdW-DF2": -0.41, "vdW-DF2": -0.42}, {"member": "HfCl4", "note": "1.2 per nm²; no bond to the surface; its class is unchecked against measurements", "r²SCAN+rVV10": -0.48, "rev-vdW-DF2": -0.41, "vdW-DF2": -0.42}], "agreement": {"margin": 0.05, "rev-vdW-DF2 against r²SCAN+rVV10": {"on_each_member's_sign": {"agree": 4, "disagree": 0}, "on_each_pair's_order": {"agree": 0, "disagree": 0, "too_close_to_tell": 6}, "mean_difference": 0.065, "mean_absolute_difference_as_percent_of_the_mean_size": 14.0, "mean_absolute_difference_in_changes_between_members_as_percent_of_their_mean_size": null}, "vdW-DF2 against r²SCAN+rVV10": {"on_each_member's_sign": {"agree": 4, "disagree": 0}, "on_each_pair's_order": {"agree": 0, "disagree": 0, "too_close_to_tell": 6}, "mean_difference": 0.055, "mean_absolute_difference_as_percent_of_the_mean_size": 11.8, "mean_absolute_difference_in_changes_between_members_as_percent_of_their_mean_size": null}}}]}